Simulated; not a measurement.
{"formula": "Rb2Ti3O7", "space_group": "P2_1/m", "property": "orbital make-up of the electronic states", "method": {"name": "r²SCAN, with Löwdin's projections of the states", "program": "our DFT code", "known_error": "In our tests on 61 crystals, our DFT code and VASP agreed within 0.05 eV on a centre and 1 point on a share nine times in ten, but another choice of orbitals often changes a share by 10 to 60% of itself, and typically moves a centre by 0.1 eV, or by 0.3 for an early metal's d and 0.7 for a metal's p."}, "notes": ["Our DFT code projects the states on free atoms' orbitals, made orthogonal by Löwdin's method, and our own script averages over energy, so counts and shares are approximate.", "A shell's centre is the mean energy of the middle 80% of its filled states, over all its element's atoms, and its marks are the means around their 10% and 90% points. Its count includes its share of the bonds, so a formally empty shell has one too.", "What a shell has below the lowest energy that is counted, as in the 2s bands of N, O and F, is left out, so its count can be short.", "Energies are from the valence-band top, and states are counted down to −12 eV, or −17 for Rb 4p. A shell may have gaps between its marks, so its centre is a mean and needn't be a level. Weight in a distant band can pull a mark far out, and the centre too.", "The shares of the highest filled and the lowest empty state are means over any states that are degenerate with them. Those within 0.3 eV can differ, since a flatter band nearby can outweigh that state.", "The rest of the states lies in shells that aren't named, such as most elements' outer s, or in no orbital, as between the atoms. Most metals' empty p shells aren't projected on, so their neighbours' counts and shares take in part of that weight.", "These states are calculated without spin–orbit coupling, which would split Rb 4p.", "The remaining notes are on the crystal's structure and ground state.", "In a wide-gap oxide of Ti, V, Nb, Ta, Mo or W, the gap in r²SCAN is typically 0 to 15% below the measured edge of absorption, by our tests."], "values": {"filled_shells": {"Rb 4p": {"electrons_per_atom": 6.0, "centre_eV": -9.05, "lower_mark_eV": -9.7, "upper_mark_eV": -8.6}, "Ti 3d": {"electrons_per_atom": 2.0, "centre_eV": -2.6, "lower_mark_eV": -4.0, "upper_mark_eV": -1.0}, "O 2p": {"electrons_per_atom": 4.9, "centre_eV": -1.82, "lower_mark_eV": -3.7, "upper_mark_eV": -0.4}}, "shares_within_0.3_eV_of_the_valence_band_top_percent": {"O 2p": 95, "Ti 3d": 3, "the rest": 2}, "shares_within_0.3_eV_of_the_conduction_band_bottom_percent": {"Ti 3d": 92, "O 2p": 7, "the rest": 2}, "shares_of_the_highest_filled_state_percent": {"O 2p": 94, "Ti 3d": 4, "the rest": 2}, "shares_of_the_lowest_empty_state_percent": {"Ti 3d": 92, "O 2p": 7, "the rest": 1}}, "structure": {"cell": {"a": 9.26, "b": 3.856, "c": 9.608, "beta": 100.75}, "sites": [["Rb", "2e", 0.0998, 0.25, 0.1769], ["Rb", "2e", 0.6568, 0.25, 0.0077], ["Ti", "2e", 0.1701, 0.25, 0.7152], ["Ti", "2e", 0.4816, 0.25, 0.6286], ["Ti", "2e", 0.7793, 0.25, 0.5254], ["O", "2e", 0.1385, 0.25, 0.8882], ["O", "2e", 0.2538, 0.25, 0.512], ["O", "2e", 0.3977, 0.25, 0.7838], ["O", "2e", 0.5445, 0.25, 0.4241], ["O", "2e", 0.6805, 0.25, 0.6929], ["O", "2e", 0.8203, 0.25, 0.3275], ["O", "2e", 0.9605, 0.25, 0.6241]], "relaxed_in": "r²SCAN", "starting_structure": "a guess, made by putting other elements into another crystal's structure, and relaxing or resizing it with learned potentials"}, "ground_state": {"method": "r²SCAN", "program": "our DFT code", "energy_above_hull_meV_per_atom": 16, "magnetic_order": "none"}, "notes_on_the_results": {"notes": ["The highest energy at which Rb 4p holds most of the states is −8.50 eV, and the next band begins 4.00 eV above that."]}, "run_times": {"this_property": ["Our DFT code, r²SCAN single point with density of states (24 atoms, 63 k-points, 540-point k-mesh for the density of states): 57 s on 16 vCPUs (Intel Xeon)."]}}